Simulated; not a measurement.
{"title": "A molecule breaks one of a surface atom's bonds (the etchant: HF; the proton's relay: HF; the surface: amorphous Si₃N₄ with 4.3 F and 4.3 NH per nm²; the site: 2; the bond: to *N (a back bond); the atom's end groups: F₂; the atom's bonds to the solid: 2; the earlier steps: 1 × HF)", "sort": "a molecule breaks one of a surface atom's bonds", "series": [{"series": "A molecule breaks one of a surface atom's bonds (the etchant: HF; the surface: amorphous Si₃N₄ with 4.3 F and 4.3 NH per nm²; the site: 2; the bond: to *N (a back bond); the atom's end groups: F₂; the atom's bonds to the solid: 2; the earlier steps: 1 × HF)", "what_changes": "the proton's relay", "here": "HF"}, {"series": "A molecule breaks one of a surface atom's bonds (the etchant: HF; the proton's relay: HF; the atom's end groups: F₂; the atom's bonds to the solid: 2; the earlier steps: 1 × HF; the kind of bond: one to the solid)", "what_changes": "the surface and its site, and where an atom has unlike bonds the one that breaks", "here": "amorphous Si₃N₄ with 4.3 F and 4.3 NH per nm²; site 2; (*N)₂SiF₂; bond to *N (a back bond)"}, {"series": "A molecule breaks one of a surface atom's bonds (the etchant: HF; the proton's relay: HF; the surface: amorphous Si₃N₄ with 4.3 F and 4.3 NH per nm²; the site: 2; the atom's end groups at first: F; the kind of bond: one to the solid; the earlier steps' gas: HF)", "what_changes": "the number of earlier steps on that atom, and where an atom has unlike bonds the one that breaks", "here": "1, (*N)₂SiF₂, bond to *N (a back bond)"}], "method": "The structures were to be converged with r²SCAN+rVV10 on a slab, in VASP 6.6.1, after any search for them with a learned potential.", "no_result": "The potential found no product of an earlier step that holds together. ", "run_times": ["search for the lowest product with the learned potential PET-MAD and D3(BJ), 2 runs (97 atoms): 354 to 442 s each on 16 vCPUs (AMD EPYC, Intel Xeon)."]}